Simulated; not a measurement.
{"material": "P-43m Cu₃NbS₄(110) on R-3m KLaS₂(0001)", "family": "junctions of semiconductors and insulators", "design": {"substrate": "KLaS2", "film": "Cu3NbS4", "fit": 1}, "method": "One abrupt interface between two stoichiometric slabs in vacuum, at 0 K, with the film strained to the substrate. Indices are on the axes of each space group's standard setting. Each crystal was relaxed beforehand in r²SCAN+rVV10 in VASP. The learned potential PET-MAD ranked its faces and endings, and with D3 chose the arrangement, and but for magnetic metals and some other magnets set the film's thinning and inner displacements and each slab's far face, which DFT holds as they are. r²SCAN+rVV10 in our DFT code (PAW, 480 eV, dipole correction) relaxed up to 6 Å on each side of the interface, and the same atoms of each slab alone, for up to three pairs of endings. The values are those of the pair with the highest work of separation less the cost of its two cuts, which is the potential's less what the bare slabs gain in DFT. That pair's bare film is then compared, by its shape, with a table, made once beforehand, of the substrates that this library's calculations relaxed for the same cut of its face. Here the most like of them lies clearly above the lowest in a cell that tiles this one, of those with no more paired anions. So the film is also started from that lowest slab, strained to fit, and relaxed and run in the same way as the search's. It ends 0.23 J/m² lower, so the work of separation, the film's bare levels and the dipole are that film's. The field that carries the film's band edges to the interface in the joined cell is still fitted with the search's own film. Band edges are those of the unstrained bulk crystals in HSE06, plus any spin–orbit shift, lined up by the atoms' potentials in each slab's middle, and followed to the interface along any field there. The spin–orbit shifts of KLaS₂ and Cu₃NbS₄ are from r²SCAN in VASP.", "check_against_measurements": {"summary": "The valence offsets were compared with published measurements on 103 pairs, whatever face was measured, and the conduction offsets on 40, many of them derived from measured gaps. They were 0.91 and 0.93 eV off (root mean square). Half of the valence offsets were within 0.38 eV, but 19 missed by over 1 eV, and the worst by 3.9 eV. Sorted afterwards, those with a face that is said to be made neutral by a partly filled plane, or with a warning of a field, did no better than predicting no change, and those with a gap of over 6 eV were about 1.2 eV off. The work and the dipole are unchecked. About a fifth of the library was added after this comparison: most of its magnets, ordered alloys and semimetals, every crystal of over 24 atoms, and those with Pr, Nd or a noble gas.", "properties": {"valence offset": {"bar": "missed, with a mean error in a change of 0.92 eV, against a bar of 0.35 and 1.76 for predicting no change", "least_change_taken_as_resolved": "0.95 eV"}, "conduction offset": {"bar": "missed, with a mean error in a change of 0.70 eV, against a bar of 0.35 and 1.42 for predicting no change", "least_change_taken_as_resolved": "0.95 eV"}}}, "known_limit": "Our DFT code often warns that a k-mesh, which is shifted off Γ, lacks the crystal's symmetry. For 107 bulk crystals with that warning, the HSE06 gaps were within 0.1 eV of VASP's. Its effect on the slabs is untested.", "warnings": ["Nothing tests how far the two crystals would react in time, or whether this interface could be grown. Other faces, endings or oxygen contents can give very different values."], "caution": "Some of these results are doubtful; see the notes after them.", "substrate": {"formula": "KLaS2", "space_group": "R-3m", "lattice_lengths_A": [4.272, 4.272, 21.785], "face": "(0001)", "cells_in_the_ending": 2, "outer_planes_before_relaxing": "K, S₂ at 2.1 Å", "on_the_relaxed_bare_face": "each element's outermost atom lies at a depth of 0.0 Å for K, 1.7 Å for S and 3.2 Å for La", "hse06_gap_eV": 3.45, "r2scan_rvv10_gap_without_spin_orbit_coupling_eV": 2.95, "spin_orbit_coupling_included": true, "bare_ionisation_energy_eV": 3.09, "bare_electron_affinity_eV": -0.35}, "film": {"formula": "Cu3NbS4", "space_group": "P-43m", "lattice_lengths_A": [5.448, 5.448, 5.448], "face": "(110)", "cells_in_the_ending": 1, "outer_planes_before_relaxing": "CuS, CuNbS₂ at 1.9 Å (the cut goes through a plane of Cu₂S₂, and leaves it partly filled, with CuS)", "on_the_relaxed_bare_face": "each element's outermost atom lies at a depth of 0.0 Å for S, 1.7 Å for Nb and 1.9 Å for Cu", "note": "The lattice lengths are the unstrained crystal's, and the bare levels the strained film's.", "hse06_gap_eV": 2.58, "r2scan_rvv10_gap_without_spin_orbit_coupling_eV": 1.81, "spin_orbit_coupling_included": true, "bare_ionisation_energy_eV": 7.55, "bare_electron_affinity_eV": 4.97}, "fit": "3 cells of Cu₃NbS₄(110) on 8 of KLaS₂(0001), with [1-10] along [1-100], in 126.4 Å² and 216 atoms; the film is strained by +4.5% and −4.0% in the plane and +0.6% along its normal", "values": {"valence_offset_eV": 0.39, "conduction_offset_eV": -0.48, "work_of_separation_J_per_m2": 0.8, "shortest_distance_across_A": 2.16, "interface_dipole_eV": 4.85, "alignment": "straddling (type I), with the lower conduction edge in Cu₃NbS₄ and the higher valence edge in Cu₃NbS₄"}, "standard_errors": {}, "definitions": {"valence_offset_eV": "The film's valence edge less the substrate's.", "conduction_offset_eV": "The film's conduction edge less the substrate's.", "work_of_separation_J_per_m2": "The energy to part the interface into two relaxed slabs, with the film still strained.", "shortest_distance_across_A": "The shortest distance between an atom of the substrate and one of the film.", "interface_dipole_eV": "How far joining raises the film's levels against the substrate's, from where a common vacuum level puts them."}, "search": ["the learned potential PET-MAD, with D3's dispersion, relaxed 32 placings, and has a work of separation of 1.06 J/m² for this one, against its own bare slabs", "KLaS₂(0001) is made neutral by a partly filled outer plane, and ends, before relaxing and in 2 cells of its face, in K, S₂ at 2.1 Å", "Cu₃NbS₄ ends, before relaxing and in one cell of its face, in CuS, CuNbS₂ at 1.9 Å (the cut goes through a plane of Cu₂S₂, and leaves it partly filled, with CuS)"], "other_endings": [], "bonding": "shortest distance across 2.16 Å (Cu–S, the film's atom first); contacts within 1.17 times their covalent radii and 0.7 Å of both atoms' shortest: Cu–S 3.2 per nm² at 2.16–2.32 Å, S–K 7.9 per nm² at 3.04–3.56 Å", "structure": {"cell_A": [[-6.408, -3.7, 0.0], [8.544, -14.798, 0.0], [0.0, 0.0, 56.0]], "symbols": "K S S La La S S K K S S La La S S K K S S La La S S K K S S La La S S K K S S La La S S K K S S La La S S K K S S La La S S K K S S La La S S K K S S La La S S K K S S La La S S K K S S La La S S K K S S La La S S K Cu S Cu Nb S S S Cu Cu S Cu Nb S S S Cu Cu S Cu Nb S S S Cu Cu S Cu Nb S S S Cu Cu S Cu Nb S S S Cu Cu S Cu Nb S S S Cu Cu S Cu Nb S S S Cu Cu S Cu Nb S S S Cu Cu S Cu Nb S S S Cu Cu S Cu Nb S S S Cu Cu S Cu Nb S S S Cu Cu S Cu Nb S S S Cu Cu S Cu Nb S S S Cu Cu S Cu Nb S S S Cu Cu S Cu Nb S S S Cu", "substrate_atoms": 96, "positions_from_the_learned_potential_A": [[2.1, -11.12, 7.5], [0.02, -12.32, 9.31], [2.1, -8.65, 9.24], [4.29, -9.86, 10.76], [-0.02, -9.88, 10.86], [2.16, -11.08, 12.36], [4.24, -7.42, 12.35], [2.14, -8.63, 14.41], [0.0, -12.33, 14.41], [0.0, -9.87, 16.5], [4.27, -9.87, 16.5], [4.27, -7.4, 18.04], [2.14, -11.1, 18.04], [2.14, -8.63, 19.58], [0.0, -12.33, 19.58], [4.27, -9.87, 21.67], [0.0, -9.87, 21.67], [2.08, -11.12, 23.74], [-2.13, -11.11, 23.78], [-0.02, -12.32, 25.42], [2.04, -8.61, 25.23], [4.05, -9.87, 26.79], [0.01, -9.83, 26.85], [2.13, -11.18, 29.05], [-0.03, -7.42, 7.5], [-2.11, -8.62, 9.31], [-0.04, -4.95, 9.24], [2.15, -6.16, 10.76], [-2.16, -6.18, 10.86], [0.03, -7.38, 12.36], [2.11, -3.72, 12.35], [0.0, -4.93, 14.41], [-2.14, -8.63, 14.41], [-2.14, -6.17, 16.5], [2.14, -6.17, 16.5], [2.14, -3.7, 18.04], [0.0, -7.4, 18.04], [0.0, -4.93, 19.58], [-2.14, -8.63, 19.58], [2.14, -6.17, 21.67], [-2.14, -6.17, 21.67], [-0.06, -7.45, 23.64], [-4.23, -7.39, 23.67], [-2.14, -8.64, 25.35], [-0.02, -4.95, 25.09], [1.98, -6.15, 26.68], [-2.08, -6.08, 26.69], [0.05, -7.32, 29.04], [-2.17, -3.72, 7.5], [-4.25, -4.92, 9.31], [6.37, -16.05, 9.24], [0.02, -2.46, 10.76], [4.25, -17.28, 10.86], [-2.11, -3.68, 12.36], [8.52, -14.81, 12.35], [-2.14, -1.23, 14.41], [-4.27, -4.93, 14.41], [-4.27, -2.47, 16.5], [0.0, -2.47, 16.5], [0.0, -0.0, 18.04], [-2.14, -3.7, 18.04], [-2.14, -1.23, 19.58], [-4.27, -4.93, 19.58], [0.0, -2.47, 21.67], [-4.27, -2.47, 21.67], [-2.15, -3.66, 23.63], [2.16, -18.48, 23.72], [-4.22, -4.95, 25.26], [-2.06, -1.27, 25.23], [0.17, -2.63, 26.83], [-4.15, -2.44, 26.65], [-2.1, -3.61, 28.79], [4.24, -14.82, 7.5], [2.16, -16.02, 9.31], [4.23, -12.35, 9.24], [6.42, -13.56, 10.76], [2.11, -13.58, 10.86], [4.3, -14.78, 12.36], [6.38, -11.11, 12.35], [4.27, -12.33, 14.41], [2.14, -16.03, 14.41], [2.14, -13.57, 16.5], [6.41, -13.57, 16.5], [6.41, -11.1, 18.04], [4.27, -14.8, 18.04], [4.27, -12.33, 19.58], [2.14, -16.03, 19.58], [6.41, -13.57, 21.67], [2.14, -13.57, 21.67], [4.32, -14.8, 23.72], [0.01, -14.78, 23.78], [2.17, -16.02, 25.29], [4.24, -12.33, 25.24], [6.34, -13.6, 26.8], [2.21, -13.58, 26.75], [4.12, -15.01, 28.78], [0.62, -4.61, 48.01], [2.76, -4.84, 48.5], [-5.49, -4.61, 46.63], [-3.99, -7.04, 46.72], [0.07, -3.09, 46.48], [-3.15, -4.91, 46.65], [-3.26, -8.16, 44.83], [-2.43, -6.0, 44.74], [0.88, -4.23, 44.64], [-0.09, -6.37, 44.61], [-2.21, -2.72, 42.75], [-0.78, -5.19, 42.74], [-3.07, -4.91, 42.74], [0.13, -3.07, 42.74], [-0.09, -6.37, 40.88], [0.8, -4.23, 40.81], [-2.4, -6.07, 40.8], [-3.3, -8.22, 40.74], [-5.41, -4.57, 38.87], [-3.98, -7.04, 38.87], [0.13, -3.06, 38.87], [-3.08, -4.92, 38.87], [-3.3, -8.22, 37.0], [-2.4, -6.08, 36.93], [0.81, -4.22, 36.93], [-0.09, -6.37, 36.86], [-2.21, -2.72, 35.0], [-0.78, -5.19, 34.99], [-3.07, -4.91, 34.99], [0.13, -3.07, 34.99], [-0.13, -6.41, 33.13], [0.78, -4.23, 33.01], [-2.47, -6.2, 33.12], [-3.36, -8.29, 32.86], [-5.44, -4.61, 31.31], [-4.0, -7.03, 31.01], [0.11, -3.06, 31.14], [-3.14, -4.92, 31.34], [-3.09, -8.16, 29.23], [1.72, -4.07, 27.64], [3.47, -9.55, 48.01], [5.61, -9.77, 48.5], [-2.64, -9.54, 46.63], [-1.14, -11.97, 46.72], [2.92, -8.03, 46.48], [-0.31, -9.84, 46.65], [-0.41, -13.1, 44.83], [0.41, -10.93, 44.74], [3.73, -9.16, 44.64], [2.76, -11.3, 44.61], [0.64, -7.65, 42.75], [2.07, -10.12, 42.74], [-0.22, -9.84, 42.74], [2.98, -8.0, 42.74], [2.76, -11.31, 40.88], [3.65, -9.16, 40.81], [0.45, -11.0, 40.8], [-0.45, -13.15, 40.74], [-2.56, -9.5, 38.87], [-1.13, -11.97, 38.87], [2.98, -7.99, 38.87], [-0.23, -9.85, 38.87], [-0.45, -13.15, 37.0], [0.45, -11.01, 36.93], [3.65, -9.15, 36.93], [2.76, -11.3, 36.86], [0.64, -7.65, 35.0], [2.07, -10.12, 34.99], [-0.22, -9.84, 34.99], [2.98, -8.0, 34.99], [2.71, -11.32, 33.11], [3.59, -9.15, 32.95], [0.38, -11.03, 33.12], [-0.55, -13.15, 32.98], [-2.56, -9.56, 31.03], [-1.02, -11.98, 31.04], [3.09, -8.11, 30.67], [-0.23, -9.83, 31.23], [-0.09, -13.21, 29.36], [4.22, -8.92, 28.75], [6.31, -14.48, 48.01], [8.46, -14.7, 48.5], [0.21, -14.47, 46.63], [1.7, -16.9, 46.72], [5.77, -12.96, 46.48], [2.54, -14.78, 46.65], [2.43, -18.03, 44.83], [3.26, -15.86, 44.74], [6.58, -14.09, 44.64], [5.61, -16.23, 44.61], [3.49, -12.58, 42.75], [4.92, -15.05, 42.74], [2.63, -14.78, 42.74], [5.82, -12.93, 42.74], [5.6, -16.24, 40.88], [6.5, -14.09, 40.81], [3.3, -15.93, 40.8], [2.4, -18.09, 40.74], [0.28, -14.43, 38.87], [1.72, -16.9, 38.87], [5.83, -12.93, 38.87], [2.62, -14.78, 38.87], [2.4, -18.09, 37.0], [3.29, -15.94, 36.93], [6.5, -14.08, 36.93], [5.6, -16.24, 36.86], [3.49, -12.58, 35.0], [4.92, -15.05, 34.99], [2.63, -14.78, 34.99], [5.82, -12.93, 34.99], [5.55, -16.27, 33.12], [6.41, -14.09, 32.95], [3.24, -16.04, 33.2], [2.29, -18.12, 33.06], [0.3, -14.49, 31.25], [1.82, -16.89, 31.15], [5.91, -12.99, 30.87], [2.59, -14.74, 31.42], [2.7, -18.06, 29.4], [7.04, -13.62, 28.84]], "relaxed_positions_A": [[2.1, -11.12, 7.5], [0.02, -12.32, 9.31], [2.1, -8.65, 9.24], [4.29, -9.86, 10.76], [-0.02, -9.88, 10.86], [2.16, -11.08, 12.36], [4.24, -7.42, 12.35], [2.14, -8.63, 14.41], [0.0, -12.33, 14.41], [0.0, -9.87, 16.5], [4.27, -9.87, 16.5], [4.27, -7.4, 18.04], [2.14, -11.1, 18.04], [2.14, -8.63, 19.58], [0.0, -12.33, 19.58], [4.27, -9.87, 21.67], [0.0, -9.87, 21.67], [2.08, -11.11, 23.78], [-2.12, -11.12, 23.82], [-0.02, -12.32, 25.44], [2.04, -8.61, 25.24], [4.06, -9.88, 26.82], [0.01, -9.83, 26.88], [2.13, -11.18, 29.03], [-0.03, -7.42, 7.5], [-2.11, -8.62, 9.31], [-0.04, -4.95, 9.24], [2.15, -6.16, 10.76], [-2.16, -6.18, 10.86], [0.03, -7.38, 12.36], [2.11, -3.72, 12.35], [0.0, -4.93, 14.41], [-2.14, -8.63, 14.41], [-2.14, -6.17, 16.5], [2.14, -6.17, 16.5], [2.14, -3.7, 18.04], [0.0, -7.4, 18.04], [0.0, -4.93, 19.58], [-2.14, -8.63, 19.58], [2.14, -6.17, 21.67], [-2.14, -6.17, 21.67], [-0.06, -7.45, 23.68], [-4.23, -7.4, 23.7], [-2.14, -8.65, 25.35], [-0.02, -4.95, 25.12], [2.0, -6.13, 26.73], [-2.11, -6.12, 26.73], [0.05, -7.34, 29.02], [-2.17, -3.72, 7.5], [-4.25, -4.92, 9.31], [6.37, -16.05, 9.24], [0.02, -2.46, 10.76], [4.25, -17.28, 10.86], [-2.11, -3.68, 12.36], [8.52, -14.81, 12.35], [-2.14, -1.23, 14.41], [-4.27, -4.93, 14.41], [-4.27, -2.47, 16.5], [0.0, -2.47, 16.5], [0.0, 0.0, 18.04], [-2.14, -3.7, 18.04], [-2.14, -1.23, 19.58], [-4.27, -4.93, 19.58], [0.0, -2.47, 21.67], [-4.27, -2.47, 21.67], [-2.14, -3.67, 23.67], [2.16, -18.48, 23.75], [-4.23, -4.95, 25.26], [-2.06, -1.27, 25.25], [0.17, -2.62, 26.86], [-4.15, -2.45, 26.67], [-2.08, -3.64, 28.78], [4.24, -14.82, 7.5], [2.16, -16.02, 9.31], [4.23, -12.35, 9.24], [6.42, -13.56, 10.76], [2.11, -13.58, 10.86], [4.3, -14.78, 12.36], [6.38, -11.11, 12.35], [4.27, -12.33, 14.41], [2.14, -16.03, 14.41], [2.14, -13.57, 16.5], [6.41, -13.57, 16.5], [6.41, -11.1, 18.04], [4.27, -14.8, 18.04], [4.27, -12.33, 19.58], [2.14, -16.03, 19.58], [6.41, -13.57, 21.67], [2.14, -13.57, 21.67], [4.32, -14.8, 23.76], [0.01, -14.77, 23.82], [2.17, -16.02, 25.3], [4.23, -12.33, 25.24], [6.33, -13.6, 26.82], [2.21, -13.58, 26.79], [4.13, -15.0, 28.78], [0.61, -4.61, 48.04], [2.76, -4.83, 48.53], [-5.49, -4.6, 46.66], [-3.99, -7.03, 46.75], [0.07, -3.08, 46.51], [-3.16, -4.9, 46.68], [-3.26, -8.15, 44.86], [-2.44, -5.99, 44.76], [0.88, -4.22, 44.67], [-0.09, -6.36, 44.64], [-2.21, -2.71, 42.78], [-0.78, -5.18, 42.77], [-3.07, -4.9, 42.77], [0.13, -3.06, 42.77], [-0.09, -6.36, 40.91], [0.8, -4.22, 40.84], [-2.4, -6.06, 40.83], [-3.3, -8.21, 40.77], [-5.41, -4.56, 38.9], [-3.98, -7.03, 38.9], [0.13, -3.05, 38.9], [-3.08, -4.91, 38.9], [-3.3, -8.21, 37.03], [-2.4, -6.07, 36.96], [0.8, -4.21, 36.96], [-0.09, -6.36, 36.89], [-2.21, -2.71, 35.03], [-0.78, -5.18, 35.02], [-3.07, -4.9, 35.02], [0.13, -3.06, 35.02], [-0.13, -6.39, 33.16], [0.77, -4.22, 33.02], [-2.47, -6.18, 33.13], [-3.37, -8.28, 32.91], [-5.44, -4.62, 31.33], [-4.0, -7.03, 31.03], [0.1, -3.06, 31.16], [-3.15, -4.92, 31.35], [-3.09, -8.18, 29.28], [1.79, -4.01, 27.63], [3.46, -9.54, 48.04], [5.61, -9.76, 48.53], [-2.64, -9.53, 46.66], [-1.15, -11.96, 46.75], [2.92, -8.02, 46.51], [-0.31, -9.83, 46.68], [-0.42, -13.09, 44.86], [0.41, -10.92, 44.76], [3.73, -9.15, 44.67], [2.75, -11.29, 44.64], [0.64, -7.64, 42.78], [2.07, -10.11, 42.77], [-0.22, -9.83, 42.77], [2.97, -7.99, 42.77], [2.75, -11.3, 40.91], [3.65, -9.15, 40.84], [0.45, -10.99, 40.83], [-0.45, -13.14, 40.77], [-2.57, -9.49, 38.9], [-1.13, -11.96, 38.9], [2.98, -7.98, 38.9], [-0.23, -9.84, 38.9], [-0.45, -13.15, 37.03], [0.44, -11.0, 36.96], [3.65, -9.14, 36.96], [2.75, -11.29, 36.89], [0.64, -7.64, 35.03], [2.07, -10.11, 35.02], [-0.22, -9.83, 35.02], [2.97, -7.99, 35.02], [2.71, -11.31, 33.14], [3.58, -9.16, 32.93], [0.37, -11.02, 33.14], [-0.55, -13.15, 33.02], [-2.56, -9.55, 31.06], [-1.02, -11.97, 31.07], [3.08, -8.12, 30.71], [-0.23, -9.82, 31.26], [-0.11, -13.2, 29.39], [4.2, -8.92, 28.79], [6.31, -14.47, 48.04], [8.46, -14.69, 48.53], [0.21, -14.46, 46.66], [1.7, -16.89, 46.75], [5.77, -12.95, 46.51], [2.54, -14.77, 46.68], [2.43, -18.02, 44.86], [3.26, -15.85, 44.76], [6.57, -14.09, 44.67], [5.6, -16.22, 44.64], [3.49, -12.57, 42.78], [4.92, -15.05, 42.77], [2.62, -14.77, 42.77], [5.82, -12.92, 42.77], [5.6, -16.23, 40.91], [6.5, -14.08, 40.84], [3.29, -15.92, 40.83], [2.4, -18.08, 40.77], [0.28, -14.42, 38.9], [1.71, -16.9, 38.9], [5.83, -12.92, 38.9], [2.62, -14.77, 38.9], [2.4, -18.08, 37.03], [3.29, -15.93, 36.96], [6.5, -14.07, 36.96], [5.6, -16.23, 36.89], [3.49, -12.57, 35.03], [4.92, -15.05, 35.02], [2.62, -14.77, 35.02], [5.82, -12.92, 35.02], [5.56, -16.26, 33.16], [6.42, -14.11, 32.97], [3.24, -16.02, 33.22], [2.3, -18.12, 33.09], [0.3, -14.47, 31.27], [1.82, -16.89, 31.17], [5.91, -12.99, 30.91], [2.59, -14.73, 31.43], [2.68, -18.06, 29.42], [7.04, -13.64, 28.86]], "largest_force_eV_per_A": 0.078}, "notes_on_the_results": {"warnings": ["KLaS₂'s bare levels, and so the dipole, are those of its partly filled plane, and may be far from a real surface's. So may the line-up, where the crystals hardly bond.", "Cu₃NbS₄'s bare levels, and so the dipole, are those of its partly filled plane, and may be far from a real surface's. So may the line-up, where the crystals hardly bond.", "The joined cell has rearranged, moving an atom of Cu in Cu₃NbS₄ by 1.9 Å, and another search could end elsewhere.", "The crystals have begun to react or mix, and the values include that. These atoms have lost at least half of their shortest bonds to their own crystal, and are bonded to the other: 1 Cu of Cu₃NbS₄ (from S to S).", "Alone, the slab of Cu₃NbS₄ has rearranged, moving an atom of Cu by 3.8 Å. Its bare levels are that slab's, and the work is measured against it.", "The joined cell is the search's own, and wasn't started again from the lower bare film, so it may not be the lowest. A lower one would have a higher work, and could have another line-up and dipole.", "The comparison with measurements had each search's own bare slabs and joined cell, so it doesn't test a work that is found this way."]}, "run_times": ["structure search with the learned potential PET-MAD and D3 (216 atoms): 524 s on 16 vCPUs (AMD EPYC).", "r²SCAN+rVV10 potentials and edges of a bulk crystal in our DFT code, 2 runs (4 to 8 atoms): 7 to 8 s each on 16 vCPUs (AMD EPYC, Intel Xeon).", "HSE06 band edges of a bulk crystal in our DFT code, 2 runs (4 to 8 atoms): 8 to 28 s each on 16 vCPUs (AMD EPYC).", "r²SCAN+rVV10 relaxation of a slab in our DFT code, 3 runs (96 to 216 atoms): 130 to 1,751 s each on 16 vCPUs (Intel Xeon).", "r²SCAN+rVV10 single point of a slab in our DFT code (216 atoms): 430 s on 60 vCPUs (Intel Xeon).", "r²SCAN+rVV10 single point of a slab in our DFT code, 2 runs (96 to 120 atoms): 165 to 191 s each on 16 vCPUs (Intel Xeon).", "r²SCAN+rVV10 relaxation of the film that starts from the table's slab in our DFT code (120 atoms): 338 s on 16 vCPUs (Intel Xeon).", "r²SCAN+rVV10 single point of the film that starts from the table's slab in our DFT code (120 atoms): 107 s on 16 vCPUs (Intel Xeon).", "HSE06 band edges of KLaS₂, at listed points and over the zone, in our DFT code (4 atoms): 11 s on 16 vCPUs (Intel Xeon).", "HSE06 band edges of Cu₃NbS₄, at listed points and over the zone, in our DFT code (8 atoms): 17 s on 16 vCPUs (AMD EPYC)."]}